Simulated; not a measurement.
{"series": "Wet etching by NH₂O⁻, with 3 further water molecules: MH₃–M′H₃", "what_changes": "the elements M and M′", "about": "These values are gathered from the members' own records, and the series may have further members that aren't given here. A pair of members is compared in the methods that have both. The methods disagree on it if two put it in opposite orders, each by more than any stated margin, and it's otherwise too close to tell if one is within that margin. Signs are counted likewise. A percentage is null where the mean size is within the margin. Agreement between methods doesn't show that they're right.", "quantities": [{"quantity": "the free-energy barrier at 25 °C, in kJ/mol, as the largest rise from the separate reactants, their complex or an intermediate", "methods_and_checks": ["Each cluster is a free molecule, whose name gives the bond that breaks after a dash, or as atoms 1 and 2 of its SMILES, and one step's rate isn't a film's etch rate. The functionals' values are def2-TZVPD single points by PySCF 2.15.1, in SMD water unless another continuum is named, on B3LYP-D4's structures, which a learned potential proposed, and with B3LYP-D4's vibrations. Any CCSD(T) is Psi4 1.11's DLPNO, with MP2's correction to the basis limit and ωB97M-V's solvation. The separate reactants are the cluster alone, and the etchant with its waters, each at 1 mol/L but for water, which is pure. Every method's barrier is along the path whose top is the lowest found by ωB97M-V, though it may start from a minimum beside that path, and every method's highest free energy is on that same path, which needn't be the lowest by the other methods. These calculations missed their check against measurements. ωB97M-V's barriers are 13 kJ/mol (17%) off on average for molecules in water, and order 49 of 53 clearly different pairs rightly, but its differences are about as far off as the measured ones are large. Against films' etch rates it's 27 kJ/mol (30%) off for Si, Ge and their compounds, and 44 (54%) too low for metals' oxides. It orders only 24 of 35 clear pairs of films rightly, and wrongly makes nitride faster than silica in dilute HF, and Ge slower than Si in H₂O₂."], "members": [{"member": "SiH₃–SiH₃", "note": "Associative. Its record lists a doubt.", "ωB97M-V": 46.7, "PBE0-D3(BJ)": 58.6, "r²SCAN-D4": 58.4, "LC-ωPBE-D3(BJ)": 68.8, "CCSD(T)": 58.2, "ωB97M-V in C-PCM": 43.3}, {"member": "SiH₃–GeH₃", "note": "Associative.", "ωB97M-V": 52.4, "PBE0-D3(BJ)": 57.9, "r²SCAN-D4": 48.4, "LC-ωPBE-D3(BJ)": 66.0, "CCSD(T)": 57.7, "ωB97M-V in C-PCM": 48.7}, {"member": "GeH₃–SiH₃", "note": "Direct.", "ωB97M-V": 127.7, "PBE0-D3(BJ)": 128.7, "r²SCAN-D4": 123.3, "LC-ωPBE-D3(BJ)": 138.0, "CCSD(T)": 139.5, "ωB97M-V in C-PCM": 129.1}, {"member": "GeH₃–GeH₃", "note": "Direct. Its record lists a doubt.", "ωB97M-V": 122.1, "PBE0-D3(BJ)": 125.5, "r²SCAN-D4": 113.7, "LC-ωPBE-D3(BJ)": 134.8, "ωB97M-V in C-PCM": 109.6}], "agreement": {"margin": 4.0, "all methods": {"on_each_member's_sign": {"agree": 4, "disagree": 0}, "on_each_pair's_order": {"agree": 4, "disagree": 1, "too_close_to_tell": 1}}, "PBE0-D3(BJ) against ωB97M-V": {"on_each_member's_sign": {"agree": 4, "disagree": 0}, "on_each_pair's_order": {"agree": 4, "disagree": 0, "too_close_to_tell": 2}, "mean_difference": 5.45, "mean_absolute_difference_as_percent_of_the_mean_size": 6.2, "mean_absolute_difference_in_changes_between_members_as_percent_of_their_mean_size": 11.1}, "r²SCAN-D4 against ωB97M-V": {"on_each_member's_sign": {"agree": 4, "disagree": 0}, "on_each_pair's_order": {"agree": 5, "disagree": 1}, "mean_difference": -1.28, "mean_absolute_difference_as_percent_of_the_mean_size": 8.2, "mean_absolute_difference_in_changes_between_members_as_percent_of_their_mean_size": 19.4}, "LC-ωPBE-D3(BJ) against ωB97M-V": {"on_each_member's_sign": {"agree": 4, "disagree": 0}, "on_each_pair's_order": {"agree": 4, "disagree": 0, "too_close_to_tell": 2}, "mean_difference": 14.7, "mean_absolute_difference_as_percent_of_the_mean_size": 16.8, "mean_absolute_difference_in_changes_between_members_as_percent_of_their_mean_size": 11.6}, "ωB97M-V in C-PCM against ωB97M-V": {"on_each_member's_sign": {"agree": 4, "disagree": 0}, "on_each_pair's_order": {"agree": 6, "disagree": 0}, "mean_difference": -4.55, "mean_absolute_difference_as_percent_of_the_mean_size": 6.0, "mean_absolute_difference_in_changes_between_members_as_percent_of_their_mean_size": 13.4}, "CCSD(T) against ωB97M-V": {"on_each_member's_sign": {"agree": 3, "disagree": 0}, "on_each_pair's_order": {"agree": 2, "disagree": 0, "too_close_to_tell": 1}, "mean_difference": 9.53, "mean_absolute_difference_as_percent_of_the_mean_size": 12.6, "mean_absolute_difference_in_changes_between_members_as_percent_of_their_mean_size": 8.0}}}, {"quantity": "the path's highest free energy above the separate reactants at 25 °C, in kJ/mol", "methods_and_checks": ["Each cluster is a free molecule, whose name gives the bond that breaks after a dash, or as atoms 1 and 2 of its SMILES, and one step's rate isn't a film's etch rate. The functionals' values are def2-TZVPD single points by PySCF 2.15.1, in SMD water unless another continuum is named, on B3LYP-D4's structures, which a learned potential proposed, and with B3LYP-D4's vibrations. Any CCSD(T) is Psi4 1.11's DLPNO, with MP2's correction to the basis limit and ωB97M-V's solvation. The separate reactants are the cluster alone, and the etchant with its waters, each at 1 mol/L but for water, which is pure. Every method's barrier is along the path whose top is the lowest found by ωB97M-V, though it may start from a minimum beside that path, and every method's highest free energy is on that same path, which needn't be the lowest by the other methods. These calculations missed their check against measurements. ωB97M-V's barriers are 13 kJ/mol (17%) off on average for molecules in water, and order 49 of 53 clearly different pairs rightly, but its differences are about as far off as the measured ones are large. Against films' etch rates it's 27 kJ/mol (30%) off for Si, Ge and their compounds, and 44 (54%) too low for metals' oxides. It orders only 24 of 35 clear pairs of films rightly, and wrongly makes nitride faster than silica in dilute HF, and Ge slower than Si in H₂O₂."], "members": [{"member": "SiH₃–SiH₃", "ωB97M-V": 46.7, "PBE0-D3(BJ)": 58.6, "r²SCAN-D4": 58.4, "LC-ωPBE-D3(BJ)": 68.8, "CCSD(T)": 58.2, "ωB97M-V in C-PCM": 43.3}, {"member": "SiH₃–GeH₃", "ωB97M-V": 52.4, "PBE0-D3(BJ)": 57.9, "r²SCAN-D4": 48.4, "LC-ωPBE-D3(BJ)": 66.0, "CCSD(T)": 57.7, "ωB97M-V in C-PCM": 48.7}, {"member": "GeH₃–SiH₃", "ωB97M-V": 127.7, "PBE0-D3(BJ)": 128.7, "r²SCAN-D4": 123.3, "LC-ωPBE-D3(BJ)": 138.0, "CCSD(T)": 139.5, "ωB97M-V in C-PCM": 129.1}, {"member": "GeH₃–GeH₃", "ωB97M-V": 122.1, "PBE0-D3(BJ)": 125.5, "r²SCAN-D4": 113.7, "LC-ωPBE-D3(BJ)": 134.8, "ωB97M-V in C-PCM": 109.6}], "agreement": {"margin": 4.0, "all methods": {"on_each_member's_sign": {"agree": 4, "disagree": 0}, "on_each_pair's_order": {"agree": 4, "disagree": 1, "too_close_to_tell": 1}}, "PBE0-D3(BJ) against ωB97M-V": {"on_each_member's_sign": {"agree": 4, "disagree": 0}, "on_each_pair's_order": {"agree": 4, "disagree": 0, "too_close_to_tell": 2}, "mean_difference": 5.45, "mean_absolute_difference_as_percent_of_the_mean_size": 6.2, "mean_absolute_difference_in_changes_between_members_as_percent_of_their_mean_size": 11.1}, "r²SCAN-D4 against ωB97M-V": {"on_each_member's_sign": {"agree": 4, "disagree": 0}, "on_each_pair's_order": {"agree": 5, "disagree": 1}, "mean_difference": -1.28, "mean_absolute_difference_as_percent_of_the_mean_size": 8.2, "mean_absolute_difference_in_changes_between_members_as_percent_of_their_mean_size": 19.4}, "LC-ωPBE-D3(BJ) against ωB97M-V": {"on_each_member's_sign": {"agree": 4, "disagree": 0}, "on_each_pair's_order": {"agree": 4, "disagree": 0, "too_close_to_tell": 2}, "mean_difference": 14.7, "mean_absolute_difference_as_percent_of_the_mean_size": 16.8, "mean_absolute_difference_in_changes_between_members_as_percent_of_their_mean_size": 11.6}, "ωB97M-V in C-PCM against ωB97M-V": {"on_each_member's_sign": {"agree": 4, "disagree": 0}, "on_each_pair's_order": {"agree": 6, "disagree": 0}, "mean_difference": -4.55, "mean_absolute_difference_as_percent_of_the_mean_size": 6.0, "mean_absolute_difference_in_changes_between_members_as_percent_of_their_mean_size": 13.4}, "CCSD(T) against ωB97M-V": {"on_each_member's_sign": {"agree": 3, "disagree": 0}, "on_each_pair's_order": {"agree": 2, "disagree": 0, "too_close_to_tell": 1}, "mean_difference": 9.53, "mean_absolute_difference_as_percent_of_the_mean_size": 12.6, "mean_absolute_difference_in_changes_between_members_as_percent_of_their_mean_size": 8.0}}}]}